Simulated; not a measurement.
{"material": "Cmce Ga(001) on Fm-3m K₂PdCl₆(111)", "family": "metals on semiconductors and insulators", "design": {"substrate": "K2PdCl6", "film": "Ga", "fit": 1}, "method": "One abrupt interface between two stoichiometric slabs in vacuum, at 0 K, with the film strained to the substrate. Indices are on the axes of each space group's standard setting. Each crystal was relaxed beforehand in r²SCAN+rVV10 in VASP. The learned potential PET-MAD ranked its faces and endings, and with D3 chose the arrangement, and but for magnetic metals and some other magnets set the film's thinning and inner displacements and each slab's far face, which DFT holds as they are. r²SCAN+rVV10 in our DFT code (PAW, 480 eV, dipole correction) relaxed up to 6 Å on each side of the interface, and the same atoms of each slab alone, for up to three pairs of endings. The values are those of the pair with the highest work of separation less the cost of its two cuts, which is the potential's less what the bare slabs gain in DFT. Band edges are those of the unstrained bulk crystals in HSE06, plus any spin–orbit shift from r²SCAN in VASP, lined up by the atoms' potentials in each slab's middle, and followed to the interface along any field there.", "check_against_measurements": {"summary": "The barriers were compared with published measurements on 249 pairs, whatever face was measured and with a pair's two barriers related by its measured gap, and were 0.45 eV off for electrons and 0.53 for holes (root mean square), with the largest misses on wide gaps. Their differences between two substrates under one metal beat predicting none, though for electrons only narrowly without the gaps of over 5 eV, but those between two metals on one substrate didn't: they were 0.44 eV off against 0.38, though 70% of those measured at 0.2 eV or more had the right sign. The works were compared with those of 62 pairs, mostly from liquid drops on ceramics or glass and then raised by 28% (the median by which the solid metals' calculated surface energies exceed their liquids' measured surface tensions), and were 0.76 J/m² too high on average, most of all on nitrides, SiC and diamond, and their differences were worse than predicting none (1.04 against 0.54 J/m²). The dipole is unchecked. Where two metals' barriers were calculated to differ by 0.65 eV or more, the measured difference was typically a third of that, so a ranking of metals is the calculation's, and may not hold in real contacts. The 25 electron barriers that were calculated at 0.6 eV or less, with 1.5 eV or more for holes, were 0.5 eV too low on average. About a fifth of the library was added after this comparison: most of its magnets, ordered alloys and semimetals, every crystal of over 24 atoms, and those with Pr, Nd or a noble gas. Eleven electron barriers with those metals, seven of them Cr's, were then 0.77 eV off, or 0.43 without Cr on BN, which was 2.2 eV too low. Three more were stopped unfinished.", "properties": {"electron barrier": {"bar": "missed, with an error in a change of substrate of 0.63 eV, against a bar of 0.40 and 1.31 for predicting no change", "least_change_taken_as_resolved": "0.65 eV"}, "hole barrier": {"bar": "missed, with an error in a change of substrate of 0.80 eV, against a bar of 0.40 and 1.71 for predicting no change", "least_change_taken_as_resolved": "0.8 eV"}}, "failed": {"a barrier's change between two metals on one substrate": "an error of 0.44 eV, against a bar of 0.40 and 0.38 for predicting no change", "work of separation": "an error in a change of 1.04 J/m², against a bar of 0.45 and 0.54 for predicting no change"}}, "known_limit": "Against measurements of liquid metals on crystals with a gap, this method's works of separation did worse than predicting no change. They are those of ideal, clean faces, and can be many times the measured ones, above all on diamond, SiC and nitrides. Our DFT code often warns that a k-mesh, which is shifted off Γ, lacks the crystal's symmetry. For 107 bulk crystals with that warning, the HSE06 gaps were within 0.1 eV of VASP's. Its effect on the slabs is untested.", "warnings": ["Nothing tests how far the two crystals would react in time, or whether this interface could be grown. Other faces, endings or oxygen contents can give very different values."], "caution": "Some of these results are doubtful; see the notes after them.", "substrate": {"formula": "K2PdCl6", "space_group": "Fm-3m", "lattice_lengths_A": [9.62, 9.62, 9.62], "face": "(111)", "cells_in_the_ending": 1, "outer_planes_before_relaxing": "KCl₃, Pd at 1.4 Å, KCl₃ at 2.7 Å", "on_the_relaxed_bare_face": "each element's outermost atom lies at a depth of 0.0 Å for Cl, 0.2 Å for K and 1.3 Å for Pd", "hse06_gap_eV": 2.14, "r2scan_rvv10_gap_without_spin_orbit_coupling_eV": 1.23, "spin_orbit_coupling_included": true, "bare_ionisation_energy_eV": 7.69, "bare_electron_affinity_eV": 5.56}, "film": {"formula": "Ga", "space_group": "Cmce", "lattice_lengths_A": [4.465, 7.564, 4.483], "face": "(001)", "cells_in_the_ending": 1, "outer_planes_before_relaxing": "Ga, Ga at 0.8 Å, Ga at 2.2 Å, Ga at 3.0 Å", "note": "The lattice lengths are the unstrained crystal's, and the bare levels the strained film's.", "bare_work_function_eV": 4.23}, "fit": "7 cells of Ga(001) on 3 of K₂PdCl₆(111), with [210] along [1-21], in 120.2 Å² and 192 atoms; the film is strained by +2.0% and −0.3% in the plane and +0.1% along its normal", "values": {"electron_barrier_eV": 0.33, "hole_barrier_eV": 1.8, "work_of_separation_J_per_m2": 0.82, "shortest_distance_across_A": 2.29, "interface_dipole_eV": -1.66}, "standard_errors": {"electron_barrier_eV": 0.2, "hole_barrier_eV": 0.2, "interface_dipole_eV": 0.2}, "definitions": {"electron_barrier_eV": "The substrate's conduction edge less the Fermi level.", "hole_barrier_eV": "The Fermi level less the substrate's valence edge.", "work_of_separation_J_per_m2": "The energy to part the interface into two relaxed slabs, with the film still strained.", "shortest_distance_across_A": "The shortest distance between an atom of the substrate and one of the film.", "interface_dipole_eV": "How far joining raises the film's levels against the substrate's, from where a common vacuum level puts them.", "standard_errors": "Rough allowances for tied endings, a field in a slab, charge in r²SCAN's bands or a semimetal's gap on the k-mesh. They aren't statistical, and leave out the method's own error."}, "search": ["the learned potential PET-MAD, with D3's dispersion, relaxed 32 placings, and has a work of separation of 0.86 J/m² for this one", "K₂PdCl₆ ends, before relaxing and in one cell of its face, in KCl₃, Pd at 1.4 Å, KCl₃ at 2.7 Å", "Ga ends, before relaxing and in one cell of its face, in Ga, Ga at 0.8 Å, Ga at 2.2 Å, Ga at 3.0 Å"], "other_endings": [], "bonding": "shortest distance across 2.29 Å (Ga–Cl, the film's atom first); contacts within 1.17 times their covalent radii and 0.7 Å of both atoms' shortest: Ga–Cl 8.3 per nm² at 2.29–2.50 Å, Ga–K 0.8 per nm² at 3.76 Å", "structure": {"cell_A": [[0.0, 11.782, 0.0], [-10.204, -5.891, 0.0], [0.0, 0.0, 48.0]], "symbols": "K Cl Cl Cl Pd Cl Cl Cl K K Cl Cl Cl Pd Cl Cl Cl K K Cl Cl Cl Pd Cl Cl Cl K K Cl Cl Cl Pd Cl Cl Cl K K Cl Cl Cl Pd Cl Cl Cl K K Cl Cl Cl Pd Cl Cl Cl K K Cl Cl Cl Pd Cl Cl Cl K K Cl Cl Cl Pd Cl Cl Cl K K Cl Cl Cl Pd Cl Cl Cl K K Cl Cl Cl Pd Cl Cl Cl K K Cl Cl Cl Pd Cl Cl Cl K K Cl Cl Cl Pd Cl Cl Cl K Ga Ga Ga Ga Ga Ga Ga Ga Ga Ga Ga Ga Ga Ga Ga Ga Ga Ga Ga Ga Ga Ga Ga Ga Ga Ga Ga Ga Ga Ga Ga Ga Ga Ga Ga Ga Ga Ga Ga Ga Ga Ga Ga Ga Ga Ga Ga Ga Ga Ga Ga Ga Ga Ga Ga Ga Ga Ga Ga Ga Ga Ga Ga Ga Ga Ga Ga Ga Ga Ga Ga Ga Ga Ga Ga Ga Ga Ga Ga Ga Ga Ga Ga Ga", "substrate_atoms": 108, "positions_from_the_learned_potential_A": [[-6.8, 3.92, 7.25], [-1.65, 0.95, 7.05], [-3.4, 3.99, 7.04], [-5.15, 0.95, 7.04], [-10.2, 5.89, 8.37], [-8.57, 4.95, 9.74], [-6.8, 1.88, 9.74], [-5.02, 4.95, 9.74], [-3.4, 1.96, 9.82], [-10.2, 5.89, 12.6], [-5.04, 2.91, 12.65], [-3.4, 0.07, 12.65], [-1.76, 2.91, 12.65], [-3.4, 1.96, 13.99], [-1.76, 1.02, 15.33], [-3.4, 3.86, 15.33], [-5.04, 1.02, 15.33], [-6.8, 3.93, 15.38], [-3.4, 1.96, 18.16], [-8.44, 4.88, 18.21], [-6.8, 2.03, 18.21], [-5.16, 4.88, 18.21], [-6.8, 3.93, 19.55], [-5.16, 2.98, 20.89], [-6.8, 5.82, 20.89], [-8.44, 2.98, 20.89], [-10.2, 5.89, 20.94], [-6.8, 3.79, 23.47], [-1.94, 0.72, 24.1], [-3.54, 3.96, 24.13], [-5.17, 0.91, 23.77], [-6.79, 0.01, 25.28], [-8.46, 5.24, 26.63], [-6.95, 2.22, 26.51], [-5.13, 4.41, 28.42], [-3.73, 1.92, 26.26], [-10.2, -1.97, 7.25], [-5.05, 6.84, 7.05], [-6.8, -1.91, 7.04], [-8.55, 6.84, 7.04], [-3.39, 5.89, 8.37], [-1.77, 4.95, 9.74], [-10.2, -4.01, 9.74], [-8.43, -0.95, 9.74], [-6.8, 7.85, 9.82], [-3.4, 5.89, 12.6], [-8.44, -2.98, 12.65], [-6.8, 5.96, 12.65], [-5.16, 8.8, 12.65], [-6.8, -3.93, 13.99], [-5.16, 6.91, 15.33], [-6.8, -2.03, 15.33], [-8.44, 6.91, 15.33], [-0.0, 3.93, 15.38], [-6.8, -3.93, 18.16], [-1.64, 4.88, 18.21], [-0.0, 2.03, 18.21], [-8.56, -1.02, 18.21], [-0.0, 3.93, 19.55], [-8.56, -2.91, 20.89], [0.0, 5.82, 20.89], [-1.64, 2.98, 20.89], [-3.4, 5.89, 20.94], [-0.34, 4.16, 23.49], [-5.43, 6.48, 24.49], [-6.67, -2.02, 24.08], [-9.02, -4.34, 24.27], [-0.16, 0.01, 25.36], [-1.66, 4.96, 26.84], [-0.86, 1.71, 27.37], [-8.48, -0.79, 27.06], [-6.99, -3.68, 26.52], [-3.4, 9.81, 7.25], [-8.45, 0.95, 7.05], [-10.2, 3.99, 7.04], [-1.75, 6.84, 7.04], [-6.8, -0.0, 8.37], [-5.17, -0.94, 9.74], [-3.4, 7.77, 9.74], [-1.62, 10.84, 9.74], [-10.2, 1.96, 9.82], [-6.8, -0.0, 12.6], [-1.64, 8.8, 12.65], [0.0, 5.96, 12.65], [-8.56, 2.91, 12.65], [-0.0, 7.85, 13.99], [-8.56, 1.02, 15.33], [-10.2, 3.86, 15.33], [-1.64, 6.91, 15.33], [-3.4, 9.82, 15.38], [-0.0, 7.85, 18.16], [-5.04, -1.02, 18.21], [-3.4, 7.92, 18.21], [-1.76, 10.77, 18.21], [-3.4, 9.82, 19.55], [-1.76, 8.87, 20.89], [-3.4, -0.07, 20.89], [-5.04, -2.91, 20.89], [-6.8, -0.0, 20.94], [-3.4, 9.67, 23.49], [-8.44, 0.72, 23.76], [-9.93, 4.12, 23.71], [-1.88, 6.94, 23.72], [-3.6, 5.7, 25.63], [-5.02, -0.83, 26.87], [-3.76, 7.49, 27.14], [-1.61, 10.21, 26.63], [-10.2, 1.87, 25.79], [-4.71, 5.09, 40.96], [-6.61, 6.73, 40.81], [-3.43, 3.98, 38.92], [-7.44, 7.46, 38.33], [-4.59, 5.0, 36.71], [-6.42, 6.56, 36.03], [-3.5, 4.03, 34.51], [-7.53, -4.28, 33.79], [-4.58, 4.99, 32.16], [-6.33, 6.66, 31.5], [-3.51, 3.72, 30.03], [-8.3, -4.75, 29.9], [-3.25, 0.88, 40.96], [-5.15, 2.52, 40.81], [-1.97, -0.23, 38.92], [-5.98, 3.26, 38.33], [-3.14, 0.79, 36.71], [-4.96, 2.35, 36.03], [-2.04, -0.18, 34.51], [-6.03, 3.34, 33.79], [-3.14, 0.72, 32.31], [-4.96, 2.24, 31.56], [-2.51, -0.01, 29.93], [-7.15, 2.93, 28.78], [-1.79, 8.45, 40.96], [-3.69, -1.69, 40.81], [-0.51, 7.35, 38.92], [-4.52, -0.95, 38.33], [-1.68, 8.36, 36.71], [-3.5, -1.86, 36.03], [-0.58, 7.4, 34.51], [-4.62, -0.9, 33.89], [-1.55, 8.31, 32.25], [-3.43, -1.91, 31.66], [-0.45, 7.57, 29.89], [-4.9, -0.79, 29.23], [-7.62, 1.72, 40.96], [-9.52, 3.36, 40.81], [-6.34, 0.62, 38.92], [-0.15, 9.99, 38.33], [-7.51, 1.63, 36.71], [-9.33, 3.19, 36.03], [-6.41, 0.66, 34.51], [-0.23, 10.06, 33.82], [-7.49, 1.6, 32.3], [-9.24, 3.21, 31.55], [-6.57, 0.83, 30.01], [-1.14, 9.93, 28.93], [-6.17, -2.49, 40.96], [-8.07, -0.84, 40.81], [-4.89, 8.19, 38.92], [-8.9, -0.11, 38.33], [-6.05, -2.58, 36.71], [-7.87, -1.02, 36.03], [-4.96, 8.24, 34.51], [-9.01, -0.08, 33.8], [-6.01, -2.55, 32.33], [-7.85, -1.04, 31.57], [-5.23, 8.59, 30.0], [-8.96, -0.1, 29.25], [-0.34, 4.25, 40.96], [-2.24, 5.89, 40.81], [-9.26, -2.75, 38.92], [-3.06, 6.62, 38.33], [-0.22, 4.16, 36.71], [-2.04, 5.72, 36.03], [-9.33, -2.7, 34.51], [-3.13, 6.68, 33.74], [-0.34, 4.17, 32.24], [-2.13, 5.76, 31.32], [-9.44, -2.57, 30.06], [-2.97, 7.69, 29.43], [-9.08, 5.93, 40.96], [-0.78, 1.68, 40.81], [-7.8, 4.82, 38.92], [-1.61, 2.41, 38.33], [-8.97, 5.84, 36.71], [-0.58, 1.51, 36.03], [-7.87, 4.87, 34.51], [-1.68, 2.46, 33.79], [-8.93, 5.73, 32.16], [-0.64, 1.45, 31.42], [-8.88, 4.79, 29.0], [-1.34, 3.53, 28.74]], "relaxed_positions_A": [[-6.8, 3.92, 7.25], [-1.65, 0.95, 7.05], [-3.4, 3.99, 7.04], [-5.15, 0.95, 7.04], [-10.2, 5.89, 8.37], [-8.57, 4.95, 9.74], [-6.8, 1.88, 9.74], [-5.02, 4.95, 9.74], [-3.4, 1.96, 9.82], [-10.2, 5.89, 12.6], [-5.04, 2.91, 12.65], [-3.4, 0.07, 12.65], [-1.76, 2.91, 12.65], [-3.4, 1.96, 13.99], [-1.76, 1.02, 15.33], [-3.4, 3.86, 15.33], [-5.04, 1.02, 15.33], [-6.8, 3.93, 15.38], [-3.4, 1.96, 18.16], [-8.44, 4.88, 18.21], [-6.8, 2.03, 18.21], [-5.16, 4.88, 18.21], [-6.8, 3.93, 19.55], [-5.16, 2.98, 20.89], [-6.8, 5.82, 20.89], [-8.44, 2.98, 20.89], [-10.2, 5.89, 20.94], [-6.8, 3.79, 23.47], [-1.9, 0.71, 24.1], [-3.53, 3.96, 24.1], [-5.12, 0.93, 23.74], [-6.77, 0.0, 25.27], [-8.41, 5.27, 26.57], [-6.97, 2.26, 26.48], [-5.11, 4.42, 28.37], [-3.75, 1.95, 26.24], [-10.2, -1.97, 7.25], [-5.05, 6.84, 7.05], [-6.8, -1.91, 7.04], [-8.55, 6.84, 7.04], [-3.39, 5.89, 8.37], [-1.77, 4.95, 9.74], [-10.2, -4.01, 9.74], [-8.43, -0.95, 9.74], [-6.8, 7.85, 9.82], [-3.4, 5.89, 12.6], [-8.44, -2.98, 12.65], [-6.8, 5.96, 12.65], [-5.16, 8.8, 12.65], [-6.8, -3.93, 13.99], [-5.16, 6.91, 15.33], [-6.8, -2.03, 15.33], [-8.44, 6.91, 15.33], [0.0, 3.93, 15.38], [-6.8, -3.93, 18.16], [-1.64, 4.88, 18.21], [0.0, 2.03, 18.21], [-8.56, -1.02, 18.21], [0.0, 3.93, 19.55], [-8.56, -2.91, 20.89], [0.0, 5.82, 20.89], [-1.64, 2.98, 20.89], [-3.4, 5.89, 20.94], [-0.32, 4.15, 23.51], [-5.41, 6.5, 24.44], [-6.69, -2.02, 24.04], [-9.0, -4.36, 24.24], [-0.11, -0.0, 25.33], [-1.66, 4.95, 26.84], [-0.96, 1.71, 27.48], [-8.49, -0.81, 27.1], [-6.96, -3.68, 26.49], [-3.4, 9.81, 7.25], [-8.45, 0.95, 7.05], [-10.2, 3.99, 7.04], [-1.75, 6.84, 7.04], [-6.8, -0.0, 8.37], [-5.17, -0.94, 9.74], [-3.4, 7.77, 9.74], [-1.62, 10.84, 9.74], [-10.2, 1.96, 9.82], [-6.8, 0.0, 12.6], [-1.64, 8.8, 12.65], [0.0, 5.96, 12.65], [-8.56, 2.91, 12.65], [0.0, 7.85, 13.99], [-8.56, 1.02, 15.33], [-10.2, 3.86, 15.33], [-1.64, 6.91, 15.33], [-3.4, 9.82, 15.38], [0.0, 7.85, 18.16], [-5.04, -1.02, 18.21], [-3.4, 7.92, 18.21], [-1.76, 10.77, 18.21], [-3.4, 9.82, 19.55], [-1.76, 8.87, 20.89], [-3.4, -0.07, 20.89], [-5.04, -2.91, 20.89], [-6.8, 0.0, 20.94], [-3.37, 9.69, 23.5], [-8.42, 0.73, 23.77], [-9.91, 4.0, 23.66], [-1.87, 6.92, 23.69], [-3.58, 5.71, 25.58], [-5.01, -0.84, 26.81], [-3.73, 7.53, 27.06], [-1.57, 10.24, 26.62], [-10.22, 1.84, 25.81], [-4.72, 5.1, 40.95], [-6.62, 6.74, 40.81], [-3.44, 4.0, 38.91], [-7.45, 7.48, 38.33], [-4.61, 5.01, 36.71], [-6.43, 6.57, 36.03], [-3.51, 4.04, 34.5], [-7.6, -4.29, 33.71], [-4.58, 4.98, 32.17], [-6.28, 6.67, 31.5], [-3.53, 3.77, 30.03], [-8.22, -4.7, 29.89], [-3.26, 0.89, 40.95], [-5.16, 2.53, 40.81], [-1.98, -0.21, 38.91], [-5.99, 3.27, 38.33], [-3.15, 0.8, 36.71], [-4.97, 2.36, 36.03], [-2.05, -0.16, 34.5], [-6.07, 3.36, 33.76], [-3.21, 0.71, 32.34], [-4.96, 2.26, 31.55], [-2.53, -0.02, 29.96], [-7.11, 2.96, 28.74], [-1.81, 8.47, 40.95], [-3.71, -1.67, 40.81], [-0.52, 7.36, 38.91], [-4.53, -0.94, 38.33], [-1.69, 8.38, 36.71], [-3.51, -1.84, 36.03], [-0.59, 7.41, 34.5], [-4.67, -0.9, 33.89], [-1.57, 8.33, 32.23], [-3.46, -1.9, 31.69], [-0.51, 7.61, 29.84], [-4.93, -0.81, 29.18], [-7.64, 1.73, 40.95], [-9.54, 3.38, 40.81], [-6.35, 0.63, 38.91], [-0.16, 10.0, 38.33], [-7.52, 1.64, 36.71], [-9.34, 3.2, 36.03], [-6.43, 0.68, 34.5], [-0.27, 10.08, 33.8], [-7.53, 1.61, 32.33], [-9.24, 3.21, 31.53], [-6.57, 0.87, 30.01], [-1.03, 10.03, 28.92], [-6.18, -2.47, 40.95], [-8.08, -0.83, 40.81], [-4.9, 8.2, 38.91], [-8.91, -0.1, 38.33], [-6.06, -2.56, 36.71], [-7.88, -1.0, 36.03], [-4.97, 8.25, 34.5], [-9.04, -0.06, 33.77], [-6.04, -2.54, 32.34], [-7.85, -1.02, 31.54], [-5.25, 8.6, 29.99], [-8.97, -0.05, 29.26], [-0.35, 4.26, 40.95], [-2.25, 5.9, 40.81], [-9.27, -2.74, 38.91], [-3.08, 6.64, 38.33], [-0.23, 4.17, 36.71], [-2.05, 5.73, 36.03], [-9.34, -2.69, 34.5], [-3.16, 6.72, 33.68], [-0.36, 4.16, 32.27], [-2.09, 5.76, 31.29], [-9.44, -2.53, 30.07], [-3.05, 7.58, 29.38], [-9.09, 5.94, 40.95], [-0.79, 1.69, 40.81], [-7.81, 4.84, 38.91], [-1.62, 2.43, 38.33], [-8.98, 5.85, 36.71], [-0.6, 1.52, 36.03], [-7.88, 4.89, 34.5], [-1.74, 2.45, 33.76], [-8.98, 5.7, 32.12], [-0.66, 1.44, 31.4], [-8.79, 4.83, 28.95], [-1.36, 3.56, 28.77]], "largest_force_eV_per_A": 0.045}, "notes_on_the_results": {"warnings": ["The Fermi level has reached r²SCAN's own conduction band, whose carriers hold it back, so the barriers are less sure. The edges are read just behind the relaxed atoms.", "The joined cell has rearranged, moving an atom of Cl in K₂PdCl₆ by 2.0 Å and an atom of Ga in Ga by 1.4 Å, and another search could end elsewhere.", "The crystals have begun to react or mix, and the values include that. These atoms have lost at least half of their shortest bonds to their own crystal, and are bonded to the other: 1 Cl of K₂PdCl₆ (from Pd to Ga) and 2 Ga of Ga (from Ga to Cl)."]}, "run_times": ["structure search with the learned potential PET-MAD and D3 (192 atoms): 653 s on 16 vCPUs (AMD EPYC).", "r²SCAN+rVV10 potentials and edges of a bulk crystal in our DFT code (9 atoms): 6 s on 16 vCPUs (AMD EPYC).", "HSE06 band edges of a bulk crystal in our DFT code (9 atoms): 10 s on 16 vCPUs (AMD EPYC).", "r²SCAN+rVV10 relaxation of a slab in our DFT code, 3 runs (84 to 192 atoms): 75 to 945 s each on 16 vCPUs (AMD EPYC, Intel Xeon).", "r²SCAN+rVV10 single point of a slab in our DFT code (192 atoms): 684 s on 60 vCPUs (Intel Xeon).", "r²SCAN+rVV10 single point of a slab in our DFT code, 2 runs (84 to 108 atoms): 179 to 196 s each on 16 vCPUs (AMD EPYC)."]}